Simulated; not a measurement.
{"formula": "LaY2Ir7Cu2", "space_group": "R-3m", "property": "Bader charges", "method": {"name": "r²SCAN, with Bader's analysis of the density", "program": "our DFT code", "known_error": "In our tests on over 100 crystals, our DFT code's and VASP's mean charges of an element differed by 0.01 e in the median, and by about 0.3 e at most, in perchlorates, where our DFT code's match a calculation with all the electrons."}, "notes": ["Sites are numbered by element in the order of the structure's list, and are given only where an element's atoms differ by 0.05 e or more.", "A Bader charge is not an oxidation state: in a salt it's usually smaller, and in an alloy it also counts how the atoms share the space.", "Our own script averages the atoms' charges, and gives any maximum of the density on a bond between two like atoms of a non-metal or metalloid to those atoms.", "Electrons between the atoms, as in an electride, count as an atom's unless the density has a maximum there.", "The values leave out spin–orbit coupling."], "values": {"mean_charges_e": {"La": 1.64, "Y": 1.77, "Ir": -0.76, "Cu": 0.08}, "charges_of_unlike_sites_e": {"Ir1": -0.72, "Ir2": -0.77}, "mean_basin_volumes_Å3": {"La": 19.6, "Y": 13.8, "Ir": 19.5, "Cu": 11.9}}, "structure": {"cell": {"a": 5.33, "c": 25.268}, "sites": [["La", "3a", 0, 0, 0], ["Y", "6c", 0, 0, 0.1409], ["Ir", "3b", 0, 0, 0.5], ["Ir", "18h", 0.1641, 0.8359, 0.2507], ["Cu", "6c", 0, 0, 0.3344]], "relaxed_in": "r²SCAN", "starting_structure": "a guess, made by putting other elements into another crystal's structure, and relaxing or resizing it with learned potentials"}, "ground_state": {"method": "r²SCAN", "program": "our DFT code", "energy_above_hull_meV_per_atom": 0, "magnetic_order": "none"}, "run_times": {"this_property": ["Our DFT code, r²SCAN single point with Bader charges (12 atoms, 500 k-points): 39 s on 4 vCPUs (AMD EPYC)."]}}